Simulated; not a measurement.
{"material": "I4/mcm AgAuF₄(101) on P3₁21 Se(10-10)", "family": "junctions of semiconductors and insulators", "design": {"substrate": "Se", "film": "AgAuF4", "fit": 1}, "method": "One abrupt interface between two stoichiometric slabs in vacuum, at 0 K, with the film strained to the substrate. Indices are on the axes of each space group's standard setting. Each crystal was relaxed beforehand in r²SCAN+rVV10 in VASP. The learned potential PET-MAD ranked its faces and endings, and with D3 chose the arrangement, and but for magnetic metals and some other magnets set the film's thinning and inner displacements and each slab's far face, which DFT holds as they are. r²SCAN+rVV10 in our DFT code (PAW, 480 eV, dipole correction) relaxed up to 6 Å on each side of the interface, and the same atoms of each slab alone, for up to three pairs of endings. The values are those of the pair with the highest work of separation less the cost of its two cuts, which is the potential's less what the bare slabs gain in DFT. Band edges are those of the unstrained bulk crystals in HSE06, plus any spin–orbit shift from r²SCAN in VASP, lined up by the atoms' potentials in each slab's middle, and followed to the interface along any field there.", "check_against_measurements": {"summary": "The valence offsets were compared with published measurements on 103 pairs, whatever face was measured, and the conduction offsets on 40, many of them derived from measured gaps. They were 0.91 and 0.93 eV off (root mean square). Half of the valence offsets were within 0.38 eV, but 19 missed by over 1 eV, and the worst by 3.9 eV. Sorted afterwards, those with a face that is said to be made neutral by a partly filled plane, or with a warning of a field, did no better than predicting no change, and those with a gap of over 6 eV were about 1.2 eV off. The work and the dipole are unchecked. About a fifth of the library was added after this comparison: most of its magnets, ordered alloys and semimetals, every crystal of over 24 atoms, and those with Pr, Nd or a noble gas.", "properties": {"valence offset": {"bar": "missed, with a mean error in a change of 0.92 eV, against a bar of 0.35 and 1.76 for predicting no change", "least_change_taken_as_resolved": "0.95 eV"}, "conduction offset": {"bar": "missed, with a mean error in a change of 0.70 eV, against a bar of 0.35 and 1.42 for predicting no change", "least_change_taken_as_resolved": "0.95 eV"}}}, "known_limit": "Our DFT code often warns that a k-mesh, which is shifted off Γ, lacks the crystal's symmetry. For 107 bulk crystals with that warning, the HSE06 gaps were within 0.1 eV of VASP's. Its effect on the slabs is untested.", "warnings": ["Nothing tests how far the two crystals would react in time, or whether this interface could be grown. Other faces, endings or oxygen contents can give very different values."], "caution": "Some of these results are doubtful; see the notes after them.", "substrate": {"formula": "Se", "space_group": "P3_121", "lattice_lengths_A": [4.312, 4.312, 5.031], "face": "(10-10)", "cells_in_the_ending": 1, "outer_planes_before_relaxing": "Se, Se at 0.9 Å, Se at 1.7 Å", "hse06_gap_eV": 1.57, "r2scan_rvv10_gap_without_spin_orbit_coupling_eV": 1.09, "spin_orbit_coupling_included": true, "bare_ionisation_energy_eV": 5.42, "bare_electron_affinity_eV": 3.84}, "film": {"formula": "AgAuF4", "space_group": "I4/mcm", "lattice_lengths_A": [5.623, 5.623, 10.803], "face": "(101)", "cells_in_the_ending": 2, "outer_planes_before_relaxing": "F, AuF at 1.4 Å, F at 1.7 Å, Ag₂F₂ at 2.6 Å", "on_the_relaxed_bare_face": "each element's outermost atom lies at a depth of 0.0 Å for F, 1.4 Å for Au and 2.6 Å for Ag", "note": "The lattice lengths are the unstrained crystal's, and the bare levels the strained film's.", "hse06_gap_eV": 2.3, "r2scan_rvv10_gap_without_spin_orbit_coupling_eV": 1.03, "spin_orbit_coupling_included": true, "bare_ionisation_energy_eV": 8.7, "bare_electron_affinity_eV": 6.4}, "fit": "2 cells of AgAuF₄(101) on 3 of Se(10-10), with [1-1-1] along [1-21-3], in 65.1 Å² and 174 atoms; the film is strained by −0.9% and −4.1% in the plane and +3.8% along its normal", "values": {"valence_offset_eV": -1.68, "conduction_offset_eV": -0.96, "work_of_separation_J_per_m2": 0.29, "shortest_distance_across_A": 2.56, "interface_dipole_eV": 1.6, "alignment": "staggered (type II), with the lower conduction edge in AgAuF₄ and the higher valence edge in Se"}, "standard_errors": {"valence_offset_eV": 0.2, "conduction_offset_eV": 0.2, "interface_dipole_eV": 0.2}, "definitions": {"valence_offset_eV": "The film's valence edge less the substrate's.", "conduction_offset_eV": "The film's conduction edge less the substrate's.", "work_of_separation_J_per_m2": "The energy to part the interface into two relaxed slabs, with the film still strained.", "shortest_distance_across_A": "The shortest distance between an atom of the substrate and one of the film.", "interface_dipole_eV": "How far joining raises the film's levels against the substrate's, from where a common vacuum level puts them.", "standard_errors": "Rough allowances for tied endings, a field in a slab, charge in r²SCAN's bands or a semimetal's gap on the k-mesh. They aren't statistical, and leave out the method's own error."}, "search": ["the learned potential PET-MAD, with D3's dispersion, relaxed 32 placings, and has a work of separation of 0.34 J/m² for this one", "Se ends, before relaxing and in one cell of its face, in Se, Se at 0.9 Å, Se at 1.7 Å", "AgAuF₄(101) is made neutral by a partly filled outer plane, and ends, before relaxing and in 2 cells of its face, in F, AuF at 1.4 Å, F at 1.7 Å, Ag₂F₂ at 2.6 Å"], "other_endings": [], "bonding": "shortest distance across 2.56 Å (F–Se, the film's atom first); contacts within 1.17 times their covalent radii and 0.7 Å of both atoms' shortest: Ag–Se 1.5 per nm² at 2.88 Å", "structure": {"cell_A": [[4.312, 5.031, 0.0], [-8.624, 5.031, 0.0], [0.0, 0.0, 64.0]], "symbols": "Se Se Se Se Se Se Se Se Se Se Se Se Se Se Se Se Se Se Se Se Se Se Se Se Se Se Se Se Se Se Se Se Se Se Se Se Se Se Se Se Se Se Se Se Se Se Se Se Se Se Se Se Se Se F F Au F F F Ag Ag F F F Au Au F F F F Ag Ag F F F F Au Au F F F F Ag Ag F F F F Au Au F F F F Ag Ag F F F F Au Au F F F F Ag Ag F F F F Au Au F F F F Ag Ag F F F F Au Au F F F F Ag Ag F F F F Au Au F F F F Ag Ag F F F F Au Au F F F F Ag Ag F F F F Au Au F F F Ag Ag F F F Au F F", "substrate_atoms": 54, "positions_from_the_learned_potential_A": [[-1.71, 4.93, 7.07], [-3.13, 6.63, 7.85], [-1.69, 8.29, 8.77], [-3.86, 5.02, 10.95], [-0.98, 6.71, 11.8], [-3.82, 8.39, 12.65], [-1.66, 5.03, 14.68], [-3.14, 6.71, 15.53], [-1.66, 8.39, 16.38], [-3.82, 5.03, 18.41], [-0.98, 6.71, 19.26], [-3.82, 8.39, 20.11], [-1.66, 5.03, 22.15], [-3.1, 6.72, 23.01], [-1.66, 8.4, 23.85], [-4.06, 5.19, 26.19], [-1.2, 6.8, 26.9], [-3.78, 8.53, 28.02], [-6.02, 4.93, 7.07], [1.18, 1.6, 7.85], [2.62, 3.26, 8.77], [-8.17, 5.02, 10.95], [-5.29, 6.71, 11.8], [0.49, 3.35, 12.65], [-5.98, 5.03, 14.68], [1.17, 1.68, 15.53], [2.65, 3.35, 16.38], [-8.13, 5.03, 18.41], [-5.29, 6.71, 19.26], [0.49, 3.35, 20.11], [-5.98, 5.03, 22.15], [1.21, 1.68, 23.05], [2.62, 3.38, 23.87], [-8.06, 5.08, 26.21], [-5.32, 6.88, 27.31], [0.1, 3.4, 27.61], [2.6, 4.93, 7.07], [1.18, 6.63, 7.85], [-1.69, 3.26, 8.77], [0.46, 5.02, 10.95], [-0.98, 1.68, 11.8], [-3.82, 3.35, 12.65], [2.65, 5.03, 14.68], [1.17, 6.71, 15.53], [-1.66, 3.35, 16.38], [0.49, 5.03, 18.41], [-0.98, 1.68, 19.26], [-3.82, 3.35, 20.11], [2.65, 5.03, 22.15], [1.17, 6.71, 22.96], [-1.72, 3.37, 23.86], [0.16, 5.08, 25.95], [-1.1, 1.69, 26.53], [-3.98, 3.39, 27.72], [-3.27, 2.01, 56.93], [-1.18, 6.02, 55.73], [0.74, 5.83, 55.5], [2.65, 5.64, 55.22], [-4.49, 8.13, 54.56], [-2.52, 3.32, 54.42], [-2.49, 7.14, 54.27], [-0.36, 2.29, 54.23], [0.43, 4.54, 54.04], [-0.38, 7.32, 53.14], [-6.7, 7.16, 53.24], [-3.53, 3.81, 52.87], [3.08, 3.7, 53.04], [-2.37, 5.34, 52.61], [-0.09, 0.23, 52.84], [-2.98, 8.01, 51.87], [-0.86, 2.96, 51.87], [-0.11, 5.29, 51.69], [-6.66, 5.34, 51.63], [2.07, 4.3, 51.48], [-4.52, 4.34, 51.28], [-3.06, 1.95, 50.59], [-5.19, 7.03, 50.58], [-1.14, 1.83, 50.31], [-3.28, 6.87, 50.31], [-1.36, 6.73, 50.05], [0.78, 1.74, 50.03], [-6.52, 4.43, 49.36], [-0.05, 4.43, 49.36], [-4.26, 3.41, 48.99], [2.21, 3.41, 48.99], [2.91, 5.73, 48.74], [-3.56, 5.73, 48.74], [-2.1, 3.31, 47.93], [-4.25, 8.34, 47.93], [-0.99, 4.9, 47.71], [-7.45, 4.9, 47.71], [0.12, 6.5, 47.49], [-6.35, 6.5, 47.49], [-4.88, 4.07, 46.68], [1.58, 4.07, 46.68], [-2.03, 1.36, 46.43], [-4.18, 6.39, 46.43], [0.23, 0.35, 46.06], [-1.92, 5.38, 46.06], [-0.67, 3.0, 45.42], [-2.83, 8.03, 45.42], [1.24, 2.92, 45.12], [-0.92, 7.95, 45.12], [-3.32, 2.85, 44.83], [-5.48, 7.88, 44.83], [-4.22, 5.5, 44.18], [2.25, 5.5, 44.18], [-1.96, 4.49, 43.81], [-4.12, 9.52, 43.81], [0.89, 1.77, 43.56], [-1.26, 6.81, 43.56], [0.2, 4.38, 42.76], [-6.27, 4.38, 42.76], [1.31, 5.97, 42.53], [-5.16, 5.97, 42.53], [-1.89, 2.54, 42.31], [-4.05, 7.57, 42.31], [-2.59, 5.15, 41.5], [3.88, 5.15, 41.5], [0.27, 2.43, 41.26], [-1.89, 7.46, 41.26], [-6.09, 6.45, 40.89], [0.38, 6.45, 40.89], [1.63, 4.07, 40.24], [-4.84, 4.07, 40.24], [-5.09, 9.03, 39.95], [-2.93, 4.0, 39.95], [-1.02, 3.92, 39.65], [-3.18, 8.95, 39.65], [-1.92, 6.58, 39.01], [0.23, 1.54, 39.01], [0.34, 5.56, 38.64], [-6.13, 5.56, 38.64], [-5.43, 7.88, 38.39], [-3.28, 2.85, 38.39], [2.5, 5.45, 37.58], [-3.97, 5.45, 37.58], [-0.7, 2.02, 37.36], [-2.86, 7.05, 37.36], [0.41, 3.62, 37.14], [-6.06, 3.62, 37.14], [-0.29, 6.22, 36.33], [-6.76, 6.22, 36.33], [2.57, 3.5, 36.08], [-3.9, 3.5, 36.08], [-3.79, 7.52, 35.71], [-1.64, 2.49, 35.71], [3.97, 5.21, 35.02], [-2.47, 5.2, 35.04], [-7.04, 5.07, 34.77], [-0.55, 5.09, 34.75], [1.37, 4.96, 34.47], [-5.12, 4.91, 34.49], [-3.71, 2.69, 33.56], [-5.88, 7.53, 33.71], [-1.56, 1.63, 33.43], [-3.67, 6.63, 33.46], [-3.03, 8.96, 33.19], [-0.83, 3.97, 33.18], [0.63, 1.46, 32.32], [-1.57, 6.75, 32.24], [1.75, 3.03, 32.14], [-4.75, 3.3, 32.02], [2.89, 4.6, 31.94], [-3.62, 4.88, 31.78], [-2.12, 2.59, 31.05], [-3.66, 9.48, 30.82], [-1.33, 4.8, 30.89], [-5.82, 3.86, 30.48], [0.74, 3.6, 30.59], [0.16, 6.28, 29.85], [2.1, 6.21, 29.72], [-0.28, 1.18, 29.56], [2.01, 4.76, 28.45]], "relaxed_positions_A": [[-1.71, 4.93, 7.07], [-3.13, 6.63, 7.85], [-1.69, 8.29, 8.77], [-3.86, 5.02, 10.95], [-0.98, 6.71, 11.8], [-3.82, 8.39, 12.65], [-1.66, 5.03, 14.68], [-3.14, 6.71, 15.53], [-1.66, 8.39, 16.38], [-3.82, 5.03, 18.41], [-0.98, 6.71, 19.26], [-3.82, 8.39, 20.11], [-1.66, 5.03, 22.15], [-3.12, 6.72, 23.01], [-1.66, 8.4, 23.86], [-4.02, 5.2, 26.15], [-1.18, 6.8, 26.85], [-3.73, 8.52, 27.96], [-6.02, 4.93, 7.07], [1.18, 1.6, 7.85], [2.62, 3.26, 8.77], [-8.17, 5.02, 10.95], [-5.29, 6.71, 11.8], [0.49, 3.35, 12.65], [-5.98, 5.03, 14.68], [1.17, 1.68, 15.53], [2.65, 3.35, 16.38], [-8.13, 5.03, 18.41], [-5.29, 6.71, 19.26], [0.49, 3.35, 20.11], [-5.98, 5.03, 22.15], [1.18, 1.67, 23.05], [2.61, 3.38, 23.88], [-8.07, 5.07, 26.15], [-5.31, 6.88, 27.25], [0.05, 3.4, 27.61], [2.6, 4.93, 7.07], [1.18, 6.63, 7.85], [-1.69, 3.26, 8.77], [0.46, 5.02, 10.95], [-0.98, 1.68, 11.8], [-3.82, 3.35, 12.65], [2.65, 5.03, 14.68], [1.17, 6.71, 15.53], [-1.66, 3.35, 16.38], [0.49, 5.03, 18.41], [-0.98, 1.68, 19.26], [-3.82, 3.35, 20.11], [2.65, 5.03, 22.15], [1.15, 6.7, 22.97], [-1.73, 3.37, 23.86], [0.17, 5.09, 25.92], [-1.13, 1.65, 26.55], [-3.96, 3.41, 27.69], [-3.24, 2.02, 56.82], [-1.15, 6.03, 55.63], [0.76, 5.84, 55.4], [2.67, 5.65, 55.12], [-4.46, 8.13, 54.45], [-2.5, 3.33, 54.32], [-2.46, 7.14, 54.16], [-0.33, 2.29, 54.13], [0.46, 4.55, 53.93], [-0.35, 7.33, 53.03], [-6.67, 7.17, 53.14], [-3.5, 3.82, 52.76], [3.11, 3.7, 52.94], [-2.34, 5.35, 52.5], [-0.06, 0.24, 52.73], [-2.96, 8.01, 51.77], [-0.83, 2.96, 51.77], [-0.08, 5.3, 51.58], [-6.63, 5.35, 51.52], [2.1, 4.3, 51.38], [-4.49, 4.34, 51.18], [-3.03, 1.96, 50.48], [-5.17, 7.03, 50.47], [-1.11, 1.84, 50.21], [-3.25, 6.88, 50.2], [-1.33, 6.74, 49.95], [0.81, 1.74, 49.92], [-6.49, 4.44, 49.25], [-0.02, 4.44, 49.25], [-4.23, 3.42, 48.88], [2.24, 3.42, 48.88], [2.94, 5.74, 48.63], [-3.53, 5.74, 48.63], [-2.07, 3.31, 47.83], [-4.23, 8.35, 47.83], [-0.96, 4.91, 47.6], [-7.42, 4.91, 47.6], [0.15, 6.51, 47.38], [-6.32, 6.51, 47.38], [-4.86, 4.08, 46.57], [1.61, 4.08, 46.57], [-2.0, 1.37, 46.33], [-4.16, 6.4, 46.33], [0.26, 0.35, 45.96], [-1.89, 5.39, 45.96], [-0.64, 3.01, 45.31], [-2.8, 8.04, 45.31], [1.27, 2.93, 45.02], [-0.89, 7.96, 45.02], [-3.29, 2.86, 44.72], [-5.45, 7.89, 44.72], [-4.19, 5.51, 44.08], [2.28, 5.51, 44.08], [-1.93, 4.49, 43.71], [-4.09, 9.53, 43.71], [0.92, 1.78, 43.46], [-1.23, 6.81, 43.46], [0.23, 4.39, 42.65], [-6.24, 4.39, 42.65], [1.34, 5.98, 42.43], [-5.13, 5.98, 42.43], [-1.86, 2.55, 42.21], [-4.02, 7.58, 42.21], [-2.56, 5.15, 41.4], [3.91, 5.15, 41.4], [0.3, 2.44, 41.15], [-1.86, 7.47, 41.15], [-6.06, 6.46, 40.78], [0.4, 6.46, 40.78], [1.66, 4.08, 40.14], [-4.81, 4.08, 40.14], [-5.06, 9.03, 39.84], [-2.9, 4.0, 39.84], [-1.0, 3.93, 39.55], [-3.15, 8.96, 39.55], [-1.89, 6.58, 38.9], [0.26, 1.55, 38.9], [0.37, 5.57, 38.53], [-6.1, 5.57, 38.53], [-5.4, 7.88, 38.28], [-3.25, 2.85, 38.28], [2.53, 5.46, 37.48], [-3.94, 5.46, 37.48], [-0.67, 2.02, 37.25], [-2.83, 7.05, 37.25], [0.43, 3.62, 37.03], [-6.03, 3.62, 37.03], [-0.26, 6.23, 36.22], [-6.73, 6.23, 36.22], [2.6, 3.51, 35.98], [-3.87, 3.51, 35.98], [-3.77, 7.53, 35.61], [-1.61, 2.5, 35.61], [4.0, 5.2, 34.95], [-2.44, 5.19, 34.96], [-7.03, 5.06, 34.67], [-0.53, 5.08, 34.66], [1.38, 4.95, 34.37], [-5.11, 4.91, 34.4], [-3.68, 2.68, 33.57], [-5.83, 7.52, 33.69], [-1.54, 1.62, 33.34], [-3.64, 6.62, 33.38], [-3.03, 8.94, 33.11], [-0.81, 3.95, 33.11], [0.66, 1.46, 32.32], [-1.52, 6.7, 32.24], [1.76, 3.04, 32.13], [-4.72, 3.26, 32.02], [2.92, 4.6, 31.93], [-3.62, 4.87, 31.76], [-2.14, 2.62, 31.07], [-3.66, 9.42, 30.69], [-1.38, 4.78, 30.71], [-5.8, 3.81, 30.5], [0.72, 3.62, 30.62], [0.14, 6.27, 29.87], [2.09, 6.21, 29.76], [-0.28, 1.19, 29.62], [2.03, 4.73, 28.55]], "largest_force_eV_per_A": 0.02}, "notes_on_the_results": {"warnings": ["AgAuF₄'s bare levels, and so the dipole, are those of its partly filled plane, and may be far from a real surface's. So may the line-up, where the crystals hardly bond.", "In r²SCAN's narrower gaps the two crystals' bands overlap, so charge that passes between them may make the offsets too small."]}, "run_times": ["structure search with the learned potential PET-MAD and D3 (174 atoms): 377 s on 16 vCPUs (Intel Xeon).", "r²SCAN+rVV10 potentials and edges of a bulk crystal in our DFT code, 2 runs (3 to 12 atoms): 5 to 14 s each on 16 vCPUs (AMD EPYC, Intel Xeon).", "HSE06 band edges of a bulk crystal in our DFT code, 2 runs (3 to 12 atoms): 8 to 12 s each on 16 vCPUs (AMD EPYC).", "r²SCAN+rVV10 relaxation of a slab in our DFT code, 3 runs (54 to 174 atoms): 40 to 915 s each on 16 vCPUs (AMD EPYC).", "r²SCAN+rVV10 single point of a slab in our DFT code, 3 runs (54 to 174 atoms): 16 to 1,035 s each on 16 vCPUs (AMD EPYC, Intel Xeon)."]}